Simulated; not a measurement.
{"property": "nucleation of a metal on a surface: a small cluster, flat against heaped", "metal": "Re", "atoms": 6, "substrate": "monolayer MoS₂", "series": ["Re clusters on monolayer MoS₂, by the number of atoms", "Clusters of 6 atoms on monolayer MoS₂, by the metal", "Clusters of 6 Re atoms, by the substrate"], "slab": "It's one free-standing layer. Its cell has 48 atoms.", "method": "Plane-wave PAW DFT, with a dipole correction, a 2×2 k-mesh and 0.03 eV of Gaussian smearing, from which the energies are extrapolated to none. r²SCAN+rVV10 (cutoff 450 eV) chose the structures. PBEsol (420 eV) and rev-vdW-DF2 (420 eV) relaxed those again wherever they give a value, with no wider search. Each of these has its own lattice constant. HSE06+D3(BJ) (420 eV) gives single points on r²SCAN+rVV10's structures. In the DFT code each final energy had a search for lower electronic states with collinear spins, which doesn't try every magnetic order. There is no spin–orbit, zero-point or thermal term, and no vibrations were calculated. The free atom is in each method's lowest state, which needn't be the real atom's.", "search": "The learned potentials PET-MAD-S v1.6.0 and PET-OMat-S v1.0.0 (with D3) and a third one relaxed 490 random, grown and altered starts, and any that split or came within 4.3 Å of its periodic image was dropped. r²SCAN+rVV10 at 450 eV on a 1×1 k-mesh shifted off Γ began to relax 24 of their low structures, and went on with 3, of which 2 had the full settings. A potential also chose some of the relaxations' steps, but every structure here ends on DFT's own forces (at most 0.06 eV/Å, or 0.08 in the other relaxed methods).", "definitions": "A cluster is heaped if an atom sits on top of others, or stands over 1.2 Å above one and clearly further from the slab, so an upright one counts. Any other is called flat, and can be tilted, puckered or even three-dimensional. Either may be a saddle. One under which a bond of the slab has parted counts apart, as reacted. Reactions, alloying and defects weren't searched for. But for their difference, the energies are of the lower of flat and heaped, and a positive binding is a gain.", "known_errors": "This method missed our own marks against measurements. In r²SCAN+rVV10, dimers' binding on metals had a median error of 47% (0.09 eV; always guessing the measured median gives 34%), too strong in 6 of 14, with the right sign in 10 of 11 changes over 0.1 eV. Lone atoms' binding, nearly all on metals, had a median error of 26% (0.53 eV; always guessing the measured median gives 15%), too strong in 21 of 26, with the right sign in 48 of 62 changes over 0.1 eV. Whether the flat cluster of six is the lower gave the observed wetting in 50 of 59 pairs, and wrongly said 'wets' in 9 and 'does not wet' in 0, while guessing that metals alone are wetted gets 50. No nitride, silica or passivated face was among these. A search of twice the effort from another seed, on 25 random pairs of this sort, ended over 0.1 eV lower for 8 of 129 structures and as much higher for 1 (by at most 1.2 eV, or 11% of that one's binding against free atoms). It found 6 forms that the first hadn't, and missed 3. With a denser mesh (and a metal one layer thicker) or a wider sheet, the binding per atom of 12 clusters of four against free atoms moved by at most 0.09 eV (2%). Heaped less flat moved by at most 0.11 eV (10% of its mean size), but for one case whose new search missed the lowest heap, by 2.0 eV.", "doubts": ["Some of these results are doubtful; see the notes after them."], "energies_eV": {"heaped less flat, for the whole cluster (positive if flat is lower)": {"r²SCAN+rVV10": -2.88, "PBEsol": -3.1, "rev-vdW-DF2": -2.56, "HSE06+D3(BJ)": -2.37}, "binding per atom, against lone adatoms": {"r²SCAN+rVV10": 3.14, "PBEsol": 3.21, "rev-vdW-DF2": 3.23, "HSE06+D3(BJ)": 2.83}, "binding of the last atom, against a lone adatom": {"r²SCAN+rVV10": 4.49, "PBEsol": 4.16, "rev-vdW-DF2": 4.23}, "energy per atom over the bulk metal": {"r²SCAN+rVV10": 3.14, "PBEsol": 3.08, "rev-vdW-DF2": 2.99}, "binding per atom, against free atoms": {"r²SCAN+rVV10": 4.82, "PBEsol": 5.71, "rev-vdW-DF2": 5.09, "HSE06+D3(BJ)": 4.4}, "binding against two clusters, of 3 and 3 atoms": {"r²SCAN+rVV10": 5.9, "PBEsol": 5.56, "rev-vdW-DF2": 5.4}}, "agreement_on_the_sign": {"heaped less flat, for the whole cluster (positive if flat is lower)": "all 4 methods agree", "binding per atom, against lone adatoms": "all 4 methods agree"}, "structures_in_r²SCAN+rVV10": {"surface_cell_ang": [[12.69, 0.0], [6.34, 10.99]], "flat": {"shape": "planar", "raised_atoms": 0, "distances_between_neighbours_ang": [2.27, 2.27, 2.34, 2.36, 2.37, 2.46, 2.47, 2.82, 2.83], "each_atom's_nearest_in_the_slab_ang": ["S 2.31", "S 2.29", "S 2.25", "S 2.33", "S 2.25", "S 2.32"], "heights_over_the_clean_slab's_highest_atom_but_H_ang": [2.13, 2.19, 2.2, 2.19, 2.21, 2.21], "largest_move_of_a_slab_atom_but_H_ang": 0.18, "bader_charge_e": 1.42, "atoms'_Hirshfeld_moments_muB": [-0.1, 0.4, 0.7, 0.4, 0.6, 0.4], "moment_of_the_cell_muB": 2.0, "highest_filled_and_lowest_empty_level_on_the_mesh_from_the_vacuum_eV": [-4.73, -4.36], "binding_within_the_cluster_lifted_off_and_frozen_eV": 19.87, "binding_of_that_frozen_cluster_to_the_slab_eV": 6.19, "distance_to_its_periodic_image_ang": 7.6, "atoms_from_its_middle_ang": ["Re -0.34 0.59 -0.06", "Re 0.83 -1.44 0.00", "Re 2.48 0.39 0.02", "Re 1.28 2.31 0.00", "Re -1.59 -1.93 0.02", "Re -2.65 0.08 0.02"], "nearest_slab_atoms_ang": ["S 2.94 0.51 -2.18", "S -1.90 -2.28 -2.18", "S 1.28 -2.19 -2.11", "S -0.31 0.56 -2.36", "S -3.42 0.49 -2.12", "S 1.28 3.24 -2.14"]}, "heaped": {"shape": "three-dimensional", "raised_atoms": 3, "distances_between_neighbours_ang": [2.44, 2.44, 2.44, 2.45, 2.46, 2.46, 2.46, 2.46, 2.46, 2.62, 2.62, 2.62], "each_atom's_nearest_in_the_slab_ang": ["S 2.31, S 2.48, S 2.48", "S 3.97", "S 2.30, S 2.48, S 2.48", "S 3.97", "S 3.97", "S 2.31, S 2.47, S 2.48"], "heights_over_the_clean_slab's_highest_atom_but_H_ang": [1.48, 3.45, 1.48, 3.45, 3.45, 1.48], "largest_move_of_a_slab_atom_but_H_ang": 0.26, "bader_charge_e": 1.46, "atoms'_Hirshfeld_moments_muB": [0.0, 0.8, 0.0, 0.8, 0.8, 0.0], "moment_of_the_cell_muB": 4.0, "highest_filled_and_lowest_empty_level_on_the_mesh_from_the_vacuum_eV": [-3.92, -3.79], "binding_within_the_cluster_lifted_off_and_frozen_eV": 23.04, "binding_of_that_frozen_cluster_to_the_slab_eV": 5.9, "distance_to_its_periodic_image_ang": 10.1, "atoms_from_its_middle_ang": ["Re 1.31 -0.76 -0.99", "Re -1.22 0.70 0.99", "Re -1.31 -0.76 -0.98", "Re 0.00 -1.41 0.99", "Re 1.22 0.70 0.98", "Re 0.00 1.51 -0.99"], "nearest_slab_atoms_ang": ["S 0.00 0.00 -2.72", "S 1.58 2.78 -2.40", "S 3.20 -0.02 -2.40", "S -1.59 2.78 -2.41", "S 1.62 -2.77 -2.41", "S -3.21 -0.02 -2.40", "S -1.62 -2.77 -2.40", "Mo 0.00 1.88 -4.08", "Mo 1.63 -0.94 -4.08", "Mo -1.63 -0.95 -4.08"]}}, "states_in_HSE06+D3(BJ)": {"flat": {"moment_of_the_cell_muB": 2.0, "highest_filled_and_lowest_empty_level_on_the_mesh_from_the_vacuum_eV": [-4.8, -4.09]}, "heaped": {"moment_of_the_cell_muB": 0.0, "highest_filled_and_lowest_empty_level_on_the_mesh_from_the_vacuum_eV": [-3.92, -3.49]}, "clean slab": {"band_edges_from_the_vacuum_on_a_3x3_mesh_through_Gamma_eV": [-6.38, -4.23]}, "D3's_part_of_heaped_less_flat_which_can_jump_with_coordination_eV": 0.84}, "lone_adatom": {"binding_against_the_free_atom_eV": {"r²SCAN+rVV10": 1.69, "PBEsol": 2.49, "rev-vdW-DF2": 1.86, "HSE06+D3(BJ)": 1.57}, "in_r²SCAN+rVV10": {"each_atom's_nearest_in_the_slab_ang": ["S 2.21, S 2.21, S 2.21"], "heights_over_the_clean_slab's_highest_atom_but_H_ang": [1.24], "largest_move_of_a_slab_atom_but_H_ang": 0.08, "bader_charge_e": 0.66, "atoms'_Hirshfeld_moments_muB": [1.7], "moment_of_the_cell_muB": 3.0, "highest_filled_and_lowest_empty_level_on_the_mesh_from_the_vacuum_eV": [-5.04, -4.4]}}, "free_atom's_unpaired_electrons": {"r²SCAN+rVV10": 5.0, "PBEsol": 5.0, "rev-vdW-DF2": 5.0, "HSE06+D3(BJ)": 5.0}, "bulk_metal_cohesive_energy_eV": {"r²SCAN+rVV10": 7.96, "PBEsol": 8.79, "rev-vdW-DF2": 8.08}, "clean_slab_in_r²SCAN+rVV10": {"band_edges_from_the_vacuum_on_a_3x3_mesh_through_Gamma_eV": [-6.16, -4.39]}, "other_runs": "Those of the lone adatom, the clean slab and the other references are in this pair's record of two atoms, and each smaller cluster's in its own.", "notes_on_the_results": {"doubts": ["The lone adatom is only metastable. A separate search found one that stretches or opens a bond of the surface, and is more strongly bound by 1.68 eV in PBEsol (40% of its binding), 1.81 eV in rev-vdW-DF2 (49% of its binding) and 1.70 eV in r²SCAN+rVV10 (50% of its binding).", "With 2 Re, a flat structure that was about 0.7 eV lower on the rough settings didn't keep that form as it was relaxed further. So the flat one that is left lies high, and the energies that would rest on it are left out.", "With 2, 3 and 4 Re a reacted structure lies lower in r²SCAN+rVV10, so the intact ones that the energies use are only metastable.", "The program questioned the state or energy of the heaped cluster of 5 in PBEsol (unconfirmed_state) and the flat cluster in HSE06+D3(BJ) (dispersion_reference_change, unconfirmed_state)."]}, "run_times": ["relaxations with a learned potential, and not DFT, 5 runs (54 atoms): 1 to 25 s each on one shared H100.", "search for a cluster's structures on the learned potential PET-MAD-S v1.6.0 (54 atoms): 402 s on 8 vCPUs (AMD EPYC).", "search for a cluster's structures on the learned potential PET-OMat-S v1.0.0 (54 atoms): 251 s on 8 vCPUs (AMD EPYC).", "r²SCAN+rVV10 points of a first look at a cluster, in the DFT code, 12 runs (54 atoms): 236 to 607 s each on 8 vCPUs (AMD EPYC 9755, Intel Xeon).", "r²SCAN+rVV10 points of a first look at a cluster (first steps chosen on PET-MAD-S v1.6.0, corrected to them), in the DFT code, 7 runs (54 atoms): 261 to 600 s each on 8 vCPUs (AMD EPYC 9755, Intel Xeon).", "r²SCAN+rVV10 points of a first look at a cluster (first steps chosen on PET-OMat-S v1.0.0, corrected to them), in the DFT code, 5 runs (54 atoms): 269 to 545 s each on 8 vCPUs (AMD EPYC 9755, Intel Xeon).", "r²SCAN+rVV10 points that relax a cluster (first steps chosen on PET-OMat-S v1.0.0, corrected to them), in the DFT code (54 atoms): 167 s on 8 vCPUs (AMD EPYC 9755).", "r²SCAN+rVV10 points that relax a cluster (first steps chosen on PET-MAD-S v1.6.0, corrected to them), in the DFT code, 2 runs (54 atoms): 231 to 264 s each on 8 vCPUs (AMD EPYC 9755).", "r²SCAN+rVV10 points that relax a cluster, with the search for lower states (first steps chosen on PET-OMat-S v1.0.0, corrected to them), in the DFT code (54 atoms): 720 s on 16 vCPUs (Intel Xeon).", "r²SCAN+rVV10 points that relax a cluster, with the search for lower states (first steps chosen on PET-MAD-S v1.6.0, corrected to them), in the DFT code (54 atoms): 421 s on 16 vCPUs (Intel Xeon 6975P-C).", "PBEsol points that relax a cluster, with the search for lower states (first steps chosen on PET-OMat-S v1.0.0, corrected to them), in the DFT code (54 atoms): 271 s on 16 vCPUs (Intel Xeon 6975P-C).", "rev-vdW-DF2 points that relax a cluster, with the search for lower states (first steps chosen on PET-OMat-S v1.0.0, corrected to them), in the DFT code (54 atoms): 244 s on 16 vCPUs (AMD EPYC).", "HSE06+D3(BJ) single point of a cluster on its slab, with the search for lower states, in the DFT code, 2 runs (54 atoms): 1,910 to 5,146 s each on 32 vCPUs (AMD EPYC 9755, Intel Xeon).", "r²SCAN+rVV10 single points of a cluster lifted off its slab, with the search for lower states, in the DFT code, 2 runs (6 atoms): 366 to 1,155 s each on 8 vCPUs (AMD EPYC 9755).", "PBEsol points that relax a cluster, with the search for lower states (first steps chosen on PET-MAD-S v1.6.0, corrected to them), in the DFT code (54 atoms): 530 s on 16 vCPUs (Intel Xeon).", "rev-vdW-DF2 points that relax a cluster, with the search for lower states (first steps chosen on PET-MAD-S v1.6.0, corrected to them), in the DFT code (54 atoms): 245 s on 16 vCPUs (AMD EPYC)."]}